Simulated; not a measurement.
{"formula": "Ir4Al8B", "space_group": "I4_1/acd", "property": "Bader charges", "method": {"name": "r²SCAN, with Bader's analysis of the density", "program": "our DFT code", "known_error": "In our tests on over 100 crystals, our DFT code's and VASP's mean charges of an element differed by 0.01 e in the median, and by about 0.3 e at most, in perchlorates, where our DFT code's match a calculation with all the electrons."}, "notes": ["Sites are numbered by element in the order of the structure's list, and are given only where an element's atoms differ by 0.05 e or more.", "A Bader charge is not an oxidation state: in a salt it's usually smaller, and in an alloy it also counts how the atoms share the space.", "Our own script averages the atoms' charges, and gives any maximum of the density on a bond between two like atoms of a non-metal or metalloid to those atoms.", "Electrons between the atoms, as in an electride, count as an atom's unless the density has a maximum there.", "The values leave out spin–orbit coupling."], "structure": {"origin_choice": 2, "cell": {"a": 8.511, "c": 21.034}, "sites": [["Ir", "16d", 0, 0.25, 0.0213], ["Ir", "16f", 0.1793, 0.4293, 0.125], ["Al", "32g", 0.0584, 0.0351, 0.3123], ["Al", "32g", 0.0631, 0.0311, 0.4411], ["B", "8b", 0, 0.25, 0.125]], "relaxed_in": "r²SCAN", "starting_structure": "a guess, made by putting other elements into another crystal's structure, and relaxing or resizing it with learned potentials"}, "values": {"mean_charges_e": {"Ir": -4.04, "Al": 2.02, "B": 0.02}, "charges_of_unlike_sites_e": {"Ir1": -4.09, "Ir2": -3.99}, "mean_basin_volumes_Å3": {"Ir": 33.7, "Al": 6.0, "B": 7.8}}, "ground_state": {"method": "r²SCAN", "program": "our DFT code", "energy_above_hull_meV_per_atom": 0, "magnetic_order": "none"}, "notes_on_the_results": {"notes": ["The remaining notes are on the crystal's structure and ground state.", "The ground state's Fermi level lies about 0.6 eV below a gap of about 0.9 eV, with 4 holes between them for every 52 atoms."]}, "run_times": {"this_property": ["Our DFT code, r²SCAN single point with Bader charges (52 atoms, 147 k-points): 2.0 min on 16 vCPUs (Intel Xeon)."]}}